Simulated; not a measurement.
{"reaction": "MoO2Br2 + C6H5OH → MoO2(OC6H5)Br + HBr", "site": "C6H5OH stands for a phenolic hydroxyl. The surface is an oxidised carbon mask, or a resist.", "what": "Exchange. It breaks Mo–Br and H–O, and makes Mo–O and H–Br.", "about": "In area-selective deposition, unwanted growth often starts at a few sites or flaws of the surface that should stay bare. This is one first reaction at such a site, of a precursor, a fragment of one, an inhibitor, a co-reactant or a by-product. The second reactant is a small molecule that stands for one site of a surface, and its other groups only cap the bonds that would go on into the solid. It's free in the gas, so it lacks the solid's stiffness, crowding and neighbouring sites, and a cap that bends round and binds can set a value or a trend. Each molecule is taken as a monomer, though some dimerise, as many of Al's do. The entropies and rates are those of two free molecules, so they don't give a chance of sticking to a surface. The reaction was listed by rule, so the same pair may react faster in another way, and its molecules may never have been made. A complex may be held by a cap, and needn't be the lowest. Formulas show which atoms were joined at the start, and no multiple bonds.", "method": {"program": "PySCF 2.15.1, in Gaussian basis sets with density fitting. Elements beyond Kr have scalar-relativistic core potentials, and lighter ones no relativity.", "search": "The learned potential OrbMol-v2 searched each molecule's shapes, conformers and spins. It sought the path from random guesses with the bonds half made, and by drawing the free molecules together, and followed each saddle down on both sides. Isomers of one complex are taken to interconvert freely.", "structures": "The lowest few forms of each molecule and the lowest path's saddles were relaxed in ωB97X-D3(BJ), in def2-TZVP with def2-SVP on C and H. So were that path's intermediates, and the reactants' complex and the deepest one where the potential binds them by over 34 kJ/mol, in one whole spin. That functional also gave the harmonic vibrations (by finite differences), the dipoles, the Mayer bond orders and the Hirshfeld charges, whose free atoms are spherical, spin-restricted Hartree–Fock ones.", "energies": "Single points on those structures in def2-TZVPD, with no counterpoise correction. ωB97M-V is the main method, and each molecule has the spin that is lowest in it. Open shells are unrestricted, and so is a singlet saddle, pair's complex or molecule with a partly filled d shell, where ωB97X-D3(BJ) finds that lower. Those states were tested for stability only in that functional, from which the others start. The d⁰ molecules of Cr, Ru and Os were tested too, unless a doubt says otherwise, but are taken as open shells only where all four functionals prefer that by 8 kJ/mol or more, since exact exchange favours it. Other singlet molecules are restricted and untested. r²SCAN has no exact exchange, and usually puts barriers too low. Spin–orbit coupling is left out, but for the levels of free O, OH and halogen atoms, which are from separate first-order PBE0 runs in our DFT code.", "thermal_terms": "Ideal gases at 1 bar, of rigid rotors with unscaled harmonic vibrations, each in one conformer. The entropy of modes under about 100 cm⁻¹ is damped by Grimme's formula. All the methods share these terms.", "rates": "Transition-state theory from the free reactants over each saddle, with Eckart's tunnelling. That is in series with their meeting, as hard spheres 5 Å across, and with the products' parting, by detailed balance with such a meeting (or for a single product, with its falling apart at kT/h). They're forward rates, in the limit of high pressure, with any complex in a steady state. An error of 10 kJ/mol changes one eightfold at 300 °C. The shared entropies' error can be tenfold too, and isn't in the spread."}, "known_errors": ["Against measurements on small molecules, ωB97M-V missed three of our five marks. Its reaction enthalpies are off by 7 kJ/mol on average (8%) in 27 cases with no transition metal, which passed, and by 20 (24%) in 14 with one, which missed. Its 16 rates of abstraction are off threefold on average, which passed. Its 12 other rates are off twentyfold, and their changes between like cases by 106%, which missed. The worst are its only two of transition metals: Ti(NMe2)4 with NH3 is ten million times too slow, for no known reason, and Fe(CO)4 with H2, which changes spin, 20,000 times too fast. Its 20 activation energies are off by 7 kJ/mol (42%), which missed. In that order CCSD(T), which lacks that Ti case, is off by 6%, 16%, elevenfold, eightfold and 21%. Four more cases have no calculated rate. Nearly all the rates are of silanes and germanes, and none is of Mo, W, Ru, Rh or Ir, nor of an exchange between centres, a silylation, an addition to an oxo or a transfer of O.", "In 47 random cases with a rate, most of them small, a separate search from other random starts gave one over ten times higher in 1 (2%), by 300,000 times, and over ten times lower in 2.", "DFT refines only the potential's lowest saddle for a stage, unless that fails. ", "No site's model was checked against a measurement on a surface. So a small difference between two sites may be chance."], "molecules": {"MoO2Br2": {"spin": "singlet", "reacting_bonds": ["Mo–Br 2.38 Å, order 1.03"], "charges_e": ["Mo +0.83"], "dipole_D": 1.25, "symmetry_number": 2}, "C6H5OH": {"spin": "singlet", "reacting_bonds": ["H–O 0.96 Å, order 0.96"], "dipole_D": 1.35, "symmetry_number": 1}, "MoO2(OC6H5)Br": {"spin": "singlet", "reacting_bonds": ["Mo–O 1.86 Å, order 0.89"], "charges_e": ["Mo +0.91"], "dipole_D": 3.4, "symmetry_number": 1}, "HBr": {"spin": "singlet", "reacting_bonds": ["H–Br 1.42 Å, order 0.99"], "dipole_D": 0.95, "symmetry_number": 1}}, "reaction_enthalpy_at_298_K_kJ_mol": {"ωB97M-V": 14.6, "PW6B95-D3(BJ)": 18.2, "PBE0-D3(BJ)": 19.7, "r²SCAN-D4": 14.7, "range": "5.1 kJ/mol, 30% of their mean size", "signs": "agree"}, "of_which_zero_point_kJ_mol": -12.8, "reaction_entropy_at_298_K_J_mol_K": -18.3, "ωB97M-V_reaction_free_energy_at_1_bar_kJ_mol": {"100 °C": 22.2, "200 °C": 25.0, "300 °C": 27.8, "400 °C": 30.7}, "paths": [{"whole_spin": "singlet", "tries": 160, "path": "The lowest found. A lower one may exist.", "stages": [{"saddle_between": "the reactants' complex and the products' complex, by descents on the potential, whose saddle is like this one", "imaginary_mode_cm-1": "689i", "enthalpy_over_the_free_reactants_at_298_K_kJ_mol": {"ωB97M-V": 46.2, "PW6B95-D3(BJ)": 49.8, "PBE0-D3(BJ)": 42.9, "r²SCAN-D4": 37.2, "range": "12.6 kJ/mol, 29% of their mean size", "signs": "agree"}, "of_which_zero_point_kJ_mol": -13.0, "entropy_at_298_K_J_mol_K": -176.0, "parting": ["Mo–Br 2.91 Å, order 0.44", "H–O 1.33 Å, order 0.26"], "forming": ["Mo–O 1.99 Å, order 0.60", "H–Br 1.59 Å, order 0.65"], "charge_on_the_first_reactants_atoms_e": -0.03, "structure_Å": "Mo 0.00 0.00 0.00; Br -1.93 1.21 -0.79; Br -1.64 -2.37 -0.40; O 1.21 1.10 -0.25; O -0.08 -0.18 1.64; O 0.94 -1.52 -0.87; H -0.10 -2.34 -0.78; C 2.29 -1.84 -0.85; C 3.05 -1.64 0.30; H 2.59 -1.22 1.19; C 4.40 -1.98 0.29; H 5.01 -1.82 1.18; C 4.98 -2.52 -0.86; H 6.04 -2.79 -0.86; C 4.21 -2.72 -2.01; H 4.66 -3.15 -2.91; C 2.86 -2.38 -2.01; H 2.23 -2.53 -2.90"}], "lowest_complexes_found": [{"what": "the reactants' complex", "enthalpy_over_the_free_reactants_at_298_K_kJ_mol": {"ωB97M-V": -32.8, "PW6B95-D3(BJ)": -28.7, "PBE0-D3(BJ)": -27.1, "r²SCAN-D4": -26.4, "range": "6.4 kJ/mol, 22% of their mean size", "signs": "agree"}, "entropy_at_298_K_J_mol_K": -165.5, "parting": ["Mo–Br 2.44 Å, order 0.94", "H–O 0.97 Å, order 0.93"], "forming": ["Mo–O 2.50 Å, order 0.16", "H–Br 2.74 Å, order 0.00"], "charge_on_the_first_reactants_atoms_e": -0.12}]}], "rates": {"°C": [100, 200, 300, 400], "log10_rate_constant_cm3_per_molecule_and_s": {"ωB97M-V": [-22.1, -20.7, -19.8, -19.1], "PW6B95-D3(BJ)": [-22.6, -21.1, -20.1, -19.4], "PBE0-D3(BJ)": [-21.6, -20.4, -19.5, -18.9], "r²SCAN-D4": [-20.8, -19.7, -19.0, -18.4], "range": [1.8, 1.4, 1.1, 1.0]}, "ωB97M-V_log10_chance_per_collision": [-12.5, -11.2, -10.3, -9.7], "ωB97M-V_limited_at_300_°C_by": "a saddle", "ωB97M-V_tunnelling_factor_at_the_highest_saddle": [1.4, 1.2, 1.1, 1.1]}, "run_times": ["search over shapes, conformers and spins, with the learned potential OrbMol-v2, 4 runs (2 to 16 atoms): 14 to 51 s each on 4 vCPUs (AMD EPYC, Intel Xeon).", "ωB97X-D3(BJ) relaxations and vibrations, and single points in four functionals, in PySCF, 2 runs (5 to 16 atoms): 280 to 2,676 s each on 8 vCPUs (AMD EPYC).", "ωB97X-D3(BJ) relaxations and vibrations, and single points in four functionals, in PySCF, 2 runs (2 to 13 atoms): 10 to 454 s each on 4 vCPUs (AMD EPYC, Intel Xeon).", "search for a reaction's path, with the learned potential OrbMol-v2, 2 runs (18 atoms): 510 to 604 s each on 16 vCPUs (AMD EPYC).", "ωB97X-D3(BJ) saddle search and vibrations, and single points in four functionals, in PySCF (18 atoms): 1,978 s on 16 vCPUs (AMD EPYC).", "ωB97X-D3(BJ) relaxation of a complex, its vibrations, and single points in four functionals, in PySCF (18 atoms): 2,630 s on 16 vCPUs (AMD EPYC)."]}